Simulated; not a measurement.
{"formula": "CaY2Au6", "space_group": "P6/mmm", "property": "orbital make-up of the electronic states", "method": {"name": "r²SCAN, with Löwdin's projections of the states", "program": "our DFT code", "known_error": "In our tests on 61 crystals, our DFT code and VASP agreed within 0.05 eV on a centre and 1 point on a share nine times in ten, but another choice of orbitals often changes a share by 10 to 60% of itself, and typically moves a centre by 0.1 eV, or by 0.3 for an early metal's d and 0.7 for a metal's p."}, "notes": ["Our DFT code projects the states on free atoms' orbitals, made orthogonal by Löwdin's method, and our own script averages over energy, so counts and shares are approximate.", "A shell's centre is the mean energy of the middle 80% of its filled states, over all its element's atoms, and its marks are the means around their 10% and 90% points. Its count includes its share of the bonds, so a formally empty shell has one too.", "Energies are from the Fermi level, and states are counted down to −12 eV, or −17 for Y 4d. A shell may have gaps between its marks, so its centre is a mean and needn't be a level. Weight in a distant band can pull a mark far out, and the centre too.", "Densities of states are of both spins, and are converged to about 5%, except beside narrow peaks and in dips. Those at the Fermi level are averaged over about 0.1 eV, so beside a steep edge they take in its tail.", "The empty d shell of Ca is projected on for the shares, and not for the counts.", "The d shells of Ca and Y are wide enough to take in part of the neighbours' states, so their weight in the filled states and at the Fermi level can be too high.", "These states are calculated without spin–orbit coupling, which would split Au 5d."], "caution": "Some of these results are doubtful; see the notes after them.", "values": {"filled_shells": {"Y 4d": {"electrons_per_atom": 2.1, "centre_eV": -2.79, "lower_mark_eV": -6.1, "upper_mark_eV": -0.2}, "Au 5d": {"electrons_per_atom": 9.7, "centre_eV": -4.65, "lower_mark_eV": -6.0, "upper_mark_eV": -3.1}}, "states_at_the_fermi_level_per_eV_per_atom": 0.55, "mean_states_per_eV_per_atom_in_ranges_from_the_fermi_level": {"−1.5 to 0 eV": 0.35, "−0.3 to 0 eV": 0.53, "0 to 0.3 eV": 0.52, "0 to 1.5 eV": 0.6}, "shares_at_the_fermi_level_percent": {"Y 4d": 43, "Au 5d": 7, "Ca 3d": 7, "the rest": 43}, "states_at_the_fermi_level_per_eV_per_atom_of_its_element": {"Ca 3d": 0.33, "Y 4d": 1.07, "Au 5d": 0.06}}, "structure": {"cell": {"a": 8.114, "c": 3.461}, "sites": [["Ca", "1a", 0, 0, 0], ["Y", "2c", "1/3", "2/3", 0], ["Au", "6k", 0.3338, 0, 0.5]], "relaxed_in": "r²SCAN", "starting_structure": "a guess, made by putting other elements into a known structure and scaling its cell"}, "ground_state": {"method": "r²SCAN", "program": "our DFT code", "energy_above_hull_meV_per_atom": 79, "magnetic_order": "none"}, "notes_on_the_results": {"notes": ["Within 1.5 eV of the Fermi level the density of states, per eV and atom and averaged over about 0.1 eV, is highest (0.78) at +1.40 eV. Within 1.5 eV of the Fermi level it is lowest (0.24) at −1.20 eV.", "The rest of the states lies in shells that aren't named, such as most elements' outer s, or in no orbital, as between the atoms. At the Fermi level it is so large that the named shells are a poor description. Most metals' empty p shells aren't projected on, so their neighbours' counts and shares take in part of that weight."]}, "run_times": {"this_property": ["Our DFT code, r²SCAN single point with density of states, 2 runs (9 atoms, 250 k-points, 1,900-point k-mesh for the density of states): 14 s each on 16 vCPUs (AMD EPYC).", "Of these, the runs added for the analysis of the shells (methods run: r²SCAN) used 3.7 vCPU-minutes.", "Of these, the runs added for the analysis of the Fermi level (methods run: r²SCAN) used 3.7 vCPU-minutes.", "A calculation may also rest on runs that weren't added for it."]}}